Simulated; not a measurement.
{"series": "Wet etching by water, helped by H₃PO₄, with 3 further water molecules: Si–NHSiH₃, with NH₂ or OH on the centre", "what_changes": "the number of OH groups on the centre", "about": "These values are gathered from the members' own records, and the series may have further members that aren't given here. A pair of members is compared in the methods that have both. The methods disagree on it if two put it in opposite orders, each by more than any stated margin, and it's otherwise too close to tell if one is within that margin. Signs are counted likewise. A percentage is null where the mean size is within the margin. Agreement between methods doesn't show that they're right.", "quantities": [{"quantity": "the free-energy barrier at 25 °C, in kJ/mol, as the largest rise from the separate reactants, their complex or an intermediate", "methods_and_checks": ["Each cluster is a free molecule, whose name gives the bond that breaks after a dash, or as atoms 1 and 2 of its SMILES, and one step's rate isn't a film's etch rate. The functionals' values are def2-TZVPD single points by PySCF 2.15.1, in SMD water unless another continuum is named, on B3LYP-D4's structures, which a learned potential proposed, and with B3LYP-D4's vibrations. Any CCSD(T) is Psi4 1.11's DLPNO, with MP2's correction to the basis limit and ωB97M-V's solvation. The separate reactants are the cluster alone, and the etchant with its waters, each at 1 mol/L but for water, which is pure. Every method's barrier is along the path whose top is the lowest found by ωB97M-V, though it may start from a minimum beside that path, and every method's highest free energy is on that same path, which needn't be the lowest by the other methods. These calculations missed their check against measurements. ωB97M-V's barriers are 13 kJ/mol (17%) off on average for molecules in water, and order 49 of 53 clearly different pairs rightly, but its differences are about as far off as the measured ones are large. Against films' etch rates it's 27 kJ/mol (30%) off for Si, Ge and their compounds, and 44 (54%) too low for metals' oxides. It orders only 24 of 35 clear pairs of films rightly, and wrongly makes nitride faster than silica in dilute HF, and Ge slower than Si in H₂O₂.", "Water's own path also runs in such a bath, so a barrier above water's doesn't mean that this etchant slows the step."]}, {"quantity": "the path's highest free energy above the separate reactants at 25 °C, in kJ/mol", "methods_and_checks": ["Each cluster is a free molecule, whose name gives the bond that breaks after a dash, or as atoms 1 and 2 of its SMILES, and one step's rate isn't a film's etch rate. The functionals' values are def2-TZVPD single points by PySCF 2.15.1, in SMD water unless another continuum is named, on B3LYP-D4's structures, which a learned potential proposed, and with B3LYP-D4's vibrations. Any CCSD(T) is Psi4 1.11's DLPNO, with MP2's correction to the basis limit and ωB97M-V's solvation. The separate reactants are the cluster alone, and the etchant with its waters, each at 1 mol/L but for water, which is pure. Every method's barrier is along the path whose top is the lowest found by ωB97M-V, though it may start from a minimum beside that path, and every method's highest free energy is on that same path, which needn't be the lowest by the other methods. These calculations missed their check against measurements. ωB97M-V's barriers are 13 kJ/mol (17%) off on average for molecules in water, and order 49 of 53 clearly different pairs rightly, but its differences are about as far off as the measured ones are large. Against films' etch rates it's 27 kJ/mol (30%) off for Si, Ge and their compounds, and 44 (54%) too low for metals' oxides. It orders only 24 of 35 clear pairs of films rightly, and wrongly makes nitride faster than silica in dilute HF, and Ge slower than Si in H₂O₂.", "Water's own path also runs in such a bath, so a barrier above water's doesn't mean that this etchant slows the step."], "members": [{"member": "Si(NH₂)₃–NHSiH₃", "ωB97M-V": 5.1, "PBE0-D3(BJ)": 2.6, "r²SCAN-D4": 1.7, "LC-ωPBE-D3(BJ)": -1.5, "ωB97M-V in C-PCM": 17.1}, {"member": "Si(NH₂)(OH)₂–NHSiH₃", "ωB97M-V": 15.7, "PBE0-D3(BJ)": 14.7, "r²SCAN-D4": 9.4, "LC-ωPBE-D3(BJ)": 16.4, "ωB97M-V in C-PCM": 16.6}, {"member": "Si(OH)₃–NHSiH₃", "ωB97M-V": 40.7, "PBE0-D3(BJ)": 40.6, "r²SCAN-D4": 35.1, "LC-ωPBE-D3(BJ)": 41.6, "ωB97M-V in C-PCM": 44.1}], "agreement": {"margin": 4.0, "all methods": {"on_each_member's_sign": {"agree": 2, "disagree": 0, "too_close_to_tell": 1}, "on_each_pair's_order": {"agree": 2, "disagree": 0, "too_close_to_tell": 1}}, "PBE0-D3(BJ) against ωB97M-V": {"on_each_member's_sign": {"agree": 2, "disagree": 0, "too_close_to_tell": 1}, "on_each_pair's_order": {"agree": 3, "disagree": 0}, "mean_difference": -1.2, "mean_absolute_difference_as_percent_of_the_mean_size": 5.9, "mean_absolute_difference_in_changes_between_members_as_percent_of_their_mean_size": 6.7}, "r²SCAN-D4 against ωB97M-V": {"on_each_member's_sign": {"agree": 2, "disagree": 0, "too_close_to_tell": 1}, "on_each_pair's_order": {"agree": 3, "disagree": 0}, "mean_difference": -5.1, "mean_absolute_difference_as_percent_of_the_mean_size": 24.9, "mean_absolute_difference_in_changes_between_members_as_percent_of_their_mean_size": 8.1}, "LC-ωPBE-D3(BJ) against ωB97M-V": {"on_each_member's_sign": {"agree": 2, "disagree": 0, "too_close_to_tell": 1}, "on_each_pair's_order": {"agree": 3, "disagree": 0}, "mean_difference": -1.67, "mean_absolute_difference_as_percent_of_the_mean_size": 13.3, "mean_absolute_difference_in_changes_between_members_as_percent_of_their_mean_size": 21.1}, "ωB97M-V in C-PCM against ωB97M-V": {"on_each_member's_sign": {"agree": 3, "disagree": 0}, "on_each_pair's_order": {"agree": 2, "disagree": 0, "too_close_to_tell": 1}, "mean_difference": 5.43, "mean_absolute_difference_as_percent_of_the_mean_size": 26.5, "mean_absolute_difference_in_changes_between_members_as_percent_of_their_mean_size": 31.2}}}]}